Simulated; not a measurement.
{"material": "Fm-3m NaCl(110) on P4mm PbTiO₃(100)", "family": "junctions of semiconductors and insulators", "design": {"substrate": "PbTiO3", "film": "NaCl", "fit": 1}, "method": "One abrupt interface between two stoichiometric slabs in vacuum, at 0 K, with the film strained to the substrate. Indices are on the axes of each space group's standard setting. Each crystal was relaxed beforehand in r²SCAN+rVV10 in VASP. The learned potential PET-MAD ranked its faces and endings, and with D3 chose the arrangement, and but for magnetic metals and some other magnets set the film's thinning and inner displacements and each slab's far face, which DFT holds as they are. r²SCAN+rVV10 in our DFT code (PAW, 480 eV, dipole correction) relaxed up to 6 Å on each side of the interface, and the same atoms of each slab alone, for up to three pairs of endings. The values are those of the pair with the highest work of separation less the cost of its two cuts, which is the potential's less what the bare slabs gain in DFT. Band edges are those of the unstrained bulk crystals in HSE06, plus any spin–orbit shift from r²SCAN in VASP, lined up by the atoms' potentials in each slab's middle, and followed to the interface along any field there.", "check_against_measurements": {"summary": "The valence offsets were compared with published measurements on 103 pairs, whatever face was measured, and the conduction offsets on 40, many of them derived from measured gaps. They were 0.91 and 0.93 eV off (root mean square). Half of the valence offsets were within 0.38 eV, but 19 missed by over 1 eV, and the worst by 3.9 eV. Sorted afterwards, those with a face that is said to be made neutral by a partly filled plane, or with a warning of a field, did no better than predicting no change, and those with a gap of over 6 eV were about 1.2 eV off. The work and the dipole are unchecked. About a fifth of the library was added after this comparison: most of its magnets, ordered alloys and semimetals, every crystal of over 24 atoms, and those with Pr, Nd or a noble gas.", "properties": {"valence offset": {"bar": "missed, with a mean error in a change of 0.92 eV, against a bar of 0.35 and 1.76 for predicting no change", "least_change_taken_as_resolved": "0.95 eV"}, "conduction offset": {"bar": "missed, with a mean error in a change of 0.70 eV, against a bar of 0.35 and 1.42 for predicting no change", "least_change_taken_as_resolved": "0.95 eV"}}}, "known_limit": "Our DFT code often warns that a k-mesh, which is shifted off Γ, lacks the crystal's symmetry. For 107 bulk crystals with that warning, the HSE06 gaps were within 0.1 eV of VASP's. Its effect on the slabs is untested.", "warnings": ["Nothing tests how far the two crystals would react in time, or whether this interface could be grown. Other faces, endings or oxygen contents can give very different values."], "caution": "Some of these results are doubtful; see the notes after them.", "substrate": {"formula": "PbTiO3", "space_group": "P4mm", "lattice_lengths_A": [3.895, 3.895, 4.133], "face": "(100)", "cells_in_the_ending": 1, "outer_planes_before_relaxing": "TiO₂, PbO at 1.9 Å", "on_the_relaxed_bare_face": "each element's outermost atom lies at a depth of 0.0 Å for O, 0.2 Å for Ti and 1.7 Å for Pb", "hse06_gap_eV": 2.86, "r2scan_rvv10_gap_without_spin_orbit_coupling_eV": 2.0, "spin_orbit_coupling_included": true, "bare_ionisation_energy_eV": 6.21, "bare_electron_affinity_eV": 3.35}, "film": {"formula": "NaCl", "space_group": "Fm-3m", "lattice_lengths_A": [5.551, 5.551, 5.551], "face": "(110)", "cells_in_the_ending": 1, "outer_planes_before_relaxing": "NaCl, NaCl at 2.0 Å", "on_the_relaxed_bare_face": "each element's outermost atom lies at a depth of 0.0 Å for Cl and 0.2 Å for Na", "note": "The lattice lengths are the unstrained crystal's, and the bare levels the strained film's.", "hse06_gap_eV": 6.69, "r2scan_rvv10_gap_without_spin_orbit_coupling_eV": 6.02, "spin_orbit_coupling_included": false, "bare_ionisation_energy_eV": 7.74, "bare_electron_affinity_eV": 1.05}, "fit": "3 cells of NaCl(110) on 4 of PbTiO₃(100), with [1-10] along [010], in 64.4 Å² and 160 atoms; the film is strained by −0.7% and −0.8% in the plane and +0.7% along its normal", "values": {"valence_offset_eV": -0.64, "conduction_offset_eV": 3.19, "work_of_separation_J_per_m2": 0.88, "shortest_distance_across_A": 2.4, "interface_dipole_eV": 0.89, "alignment": "straddling (type I), with the lower conduction edge in PbTiO₃ and the higher valence edge in PbTiO₃"}, "standard_errors": {}, "definitions": {"valence_offset_eV": "The film's valence edge less the substrate's.", "conduction_offset_eV": "The film's conduction edge less the substrate's.", "work_of_separation_J_per_m2": "The energy to part the interface into two relaxed slabs, with the film still strained.", "shortest_distance_across_A": "The shortest distance between an atom of the substrate and one of the film.", "interface_dipole_eV": "How far joining raises the film's levels against the substrate's, from where a common vacuum level puts them."}, "search": ["the learned potential PET-MAD, with D3's dispersion, relaxed 32 placings of 2 pairs of endings, and has a work of separation of 0.89 J/m² for this one", "PbTiO₃ ends, before relaxing and in one cell of its face, in TiO₂, PbO at 1.9 Å", "NaCl ends, before relaxing and in one cell of its face, in NaCl, NaCl at 2.0 Å"], "other_endings": ["in the same DFT with PbTiO₃ ending in PbO, TiO₂ at 1.9 Å, which ranks 0.55 J/m² behind: valence offset −1.86 eV, conduction offset +1.97 eV, dipole +0.75 eV and work of separation 0.34 J/m², with a bare ionisation energy of 5.13 eV for PbTiO₃ and Na–O nearest across (its joined cell's furthest atom, of Pb, moved 0.40 Å)"], "bonding": "shortest distance across 2.40 Å (Cl–Ti, the film's atom first); contacts within 1.17 times their covalent radii and 0.7 Å of both atoms' shortest: Cl–Ti 4.7 per nm² at 2.40–2.52 Å, Na–O 15.5 per nm² at 2.44–2.70 Å", "structure": {"cell_A": [[3.895, 0.0, 0.0], [0.0, 16.532, 0.0], [0.0, 0.0, 51.2]], "symbols": "Pb O Ti O O Pb O Ti O O Pb O Ti O O Pb O Ti O O Pb O Ti O O Pb O Ti O O Pb O Ti O O Pb O Ti O O Pb O Ti O O Pb O Ti O O Pb O Ti O O Pb O Ti O O Pb O Ti O O Pb O Ti O O Pb O Ti O O Pb O Ti O O Pb O Ti O O Pb O Ti O O Pb O Ti O O Pb O Ti O O Na Cl Na Cl Na Cl Na Cl Na Cl Na Cl Na Cl Na Cl Na Cl Na Cl Na Cl Na Cl Na Cl Na Cl Na Cl Na Cl Na Cl Na Cl Na Cl Na Cl Na Cl Na Cl Na Cl Na Cl Na Cl Na Cl Na Cl Na Cl Na Cl Na Cl", "substrate_atoms": 100, "positions_from_the_learned_potential_A": [[0.01, 16.36, 6.76], [1.95, 2.58, 6.75], [1.95, 2.21, 8.6], [1.94, 0.44, 8.61], [3.89, 2.58, 8.63], [0.01, 16.52, 10.62], [1.94, 2.56, 10.6], [1.95, 2.23, 12.53], [1.95, 0.44, 12.53], [0.0, 2.54, 12.53], [0.0, 0.02, 14.48], [1.95, 2.54, 14.48], [1.95, 2.23, 16.43], [1.95, 0.44, 16.43], [0.0, 2.54, 16.43], [0.0, 0.02, 18.38], [1.95, 2.54, 18.38], [1.95, 2.19, 20.26], [1.95, 0.43, 20.27], [0.0, 2.53, 20.28], [0.01, 0.01, 22.33], [1.95, 2.46, 22.21], [1.96, 2.34, 24.03], [1.95, 0.58, 24.31], [0.01, 2.53, 24.29], [0.01, 3.96, 6.76], [1.95, 6.71, 6.75], [1.95, 6.35, 8.6], [1.94, 4.57, 8.61], [3.89, 6.71, 8.63], [0.01, 4.12, 10.62], [1.94, 6.69, 10.6], [1.95, 6.36, 12.53], [1.95, 4.58, 12.53], [0.0, 6.68, 12.53], [0.0, 4.15, 14.48], [1.95, 6.68, 14.48], [1.95, 6.36, 16.43], [1.95, 4.58, 16.43], [0.0, 6.68, 16.43], [0.0, 4.15, 18.38], [1.95, 6.68, 18.38], [1.95, 6.38, 20.31], [1.95, 4.6, 20.33], [3.89, 6.68, 20.32], [0.02, 4.22, 22.24], [1.94, 6.68, 22.25], [1.98, 6.22, 24.15], [1.96, 4.48, 23.98], [3.89, 6.59, 24.14], [0.01, 8.09, 6.76], [1.95, 10.85, 6.75], [1.95, 10.48, 8.6], [1.94, 8.7, 8.61], [3.89, 10.84, 8.63], [0.01, 8.25, 10.62], [1.94, 10.82, 10.6], [1.95, 10.5, 12.53], [1.95, 8.71, 12.53], [0.0, 10.81, 12.53], [0.0, 8.28, 14.48], [1.95, 10.81, 14.48], [1.95, 10.5, 16.43], [1.95, 8.71, 16.43], [0.0, 10.81, 16.43], [0.0, 8.28, 18.38], [1.95, 10.81, 18.38], [1.95, 10.5, 20.33], [1.95, 8.74, 20.32], [0.0, 10.84, 20.34], [0.01, 8.25, 22.38], [1.94, 10.82, 22.32], [1.94, 10.45, 24.21], [1.94, 8.7, 24.26], [0.0, 10.8, 24.26], [0.01, 12.23, 6.76], [1.95, 14.98, 6.75], [1.95, 14.61, 8.6], [1.94, 12.84, 8.61], [3.89, 14.98, 8.63], [0.01, 12.38, 10.62], [1.94, 14.96, 10.6], [1.95, 14.63, 12.53], [1.95, 12.84, 12.53], [0.0, 14.94, 12.53], [0.0, 12.41, 14.48], [1.95, 14.94, 14.48], [1.95, 14.63, 16.43], [1.95, 12.84, 16.43], [0.0, 14.94, 16.43], [0.0, 12.41, 18.38], [1.95, 14.94, 18.38], [1.95, 14.63, 20.32], [1.95, 12.87, 20.34], [0.0, 14.96, 20.34], [0.0, 12.4, 22.39], [1.95, 14.99, 22.29], [1.96, 14.71, 24.21], [1.95, 12.95, 24.34], [0.0, 15.0, 24.24], [0.01, 15.89, 44.25], [0.02, 2.11, 44.45], [1.97, 2.11, 42.52], [1.96, 15.89, 42.42], [0.01, 15.89, 40.44], [0.01, 2.11, 40.49], [1.96, 2.11, 38.49], [1.96, 15.89, 38.49], [0.01, 15.89, 36.52], [0.01, 2.11, 36.52], [1.96, 2.11, 34.54], [1.96, 15.89, 34.54], [0.01, 15.89, 32.56], [0.01, 2.11, 32.56], [1.94, 2.11, 30.32], [1.96, 15.91, 30.6], [0.0, 15.75, 28.76], [3.88, 1.95, 28.18], [0.01, 0.49, 25.78], [1.95, 15.15, 26.68], [0.01, 10.38, 44.25], [0.02, 13.13, 44.45], [1.97, 13.14, 42.52], [1.96, 10.38, 42.42], [0.01, 10.38, 40.44], [0.01, 13.13, 40.49], [1.96, 13.13, 38.49], [1.96, 10.38, 38.49], [0.01, 10.38, 36.52], [0.01, 13.13, 36.52], [1.96, 13.13, 34.54], [1.96, 10.38, 34.54], [0.01, 10.38, 32.56], [0.01, 13.13, 32.56], [1.96, 13.13, 30.62], [1.96, 10.4, 30.71], [0.02, 10.44, 28.87], [0.01, 13.06, 28.75], [0.01, 12.72, 26.05], [1.96, 10.6, 26.71], [0.01, 4.87, 44.25], [0.02, 7.62, 44.45], [1.97, 7.62, 42.52], [1.96, 4.87, 42.42], [0.01, 4.87, 40.44], [0.01, 7.62, 40.49], [1.96, 7.62, 38.49], [1.96, 4.87, 38.49], [0.01, 4.87, 36.52], [0.01, 7.62, 36.52], [1.96, 7.62, 34.54], [1.96, 4.87, 34.54], [0.01, 4.87, 32.56], [0.01, 7.62, 32.56], [1.96, 7.63, 30.61], [1.95, 4.83, 30.41], [0.0, 5.02, 28.44], [0.01, 7.82, 28.79], [3.89, 8.24, 26.11], [1.94, 6.18, 26.55]], "relaxed_positions_A": [[0.01, 16.36, 6.76], [1.95, 2.58, 6.75], [1.95, 2.21, 8.6], [1.94, 0.44, 8.61], [3.89, 2.58, 8.63], [0.01, 16.52, 10.62], [1.94, 2.56, 10.6], [1.95, 2.23, 12.53], [1.95, 0.44, 12.53], [0.0, 2.54, 12.53], [0.0, 0.02, 14.48], [1.95, 2.54, 14.48], [1.95, 2.23, 16.43], [1.95, 0.44, 16.43], [0.0, 2.54, 16.43], [0.0, 0.02, 18.38], [1.95, 2.54, 18.38], [1.95, 2.2, 20.27], [1.95, 0.43, 20.28], [0.0, 2.53, 20.29], [0.0, 0.02, 22.31], [1.95, 2.45, 22.22], [1.95, 2.34, 24.04], [1.95, 0.58, 24.3], [0.01, 2.54, 24.29], [0.01, 3.96, 6.76], [1.95, 6.71, 6.75], [1.95, 6.35, 8.6], [1.94, 4.57, 8.61], [3.89, 6.71, 8.63], [0.01, 4.12, 10.62], [1.94, 6.69, 10.6], [1.95, 6.36, 12.53], [1.95, 4.58, 12.53], [0.0, 6.68, 12.53], [0.0, 4.15, 14.48], [1.95, 6.68, 14.48], [1.95, 6.36, 16.43], [1.95, 4.58, 16.43], [0.0, 6.68, 16.43], [0.0, 4.15, 18.38], [1.95, 6.68, 18.38], [1.95, 6.37, 20.31], [1.95, 4.59, 20.33], [3.89, 6.68, 20.32], [0.01, 4.23, 22.28], [1.94, 6.69, 22.25], [1.97, 6.25, 24.15], [1.96, 4.5, 23.96], [3.89, 6.6, 24.14], [0.01, 8.09, 6.76], [1.95, 10.85, 6.75], [1.95, 10.48, 8.6], [1.94, 8.7, 8.61], [3.89, 10.84, 8.63], [0.01, 8.25, 10.62], [1.94, 10.82, 10.6], [1.95, 10.5, 12.53], [1.95, 8.71, 12.53], [0.0, 10.81, 12.53], [0.0, 8.28, 14.48], [1.95, 10.81, 14.48], [1.95, 10.5, 16.43], [1.95, 8.71, 16.43], [0.0, 10.81, 16.43], [0.0, 8.28, 18.38], [1.95, 10.81, 18.38], [1.95, 10.5, 20.33], [1.95, 8.74, 20.32], [0.0, 10.83, 20.35], [0.0, 8.26, 22.35], [1.95, 10.81, 22.32], [1.95, 10.44, 24.22], [1.95, 8.69, 24.27], [0.0, 10.79, 24.26], [0.01, 12.23, 6.76], [1.95, 14.98, 6.75], [1.95, 14.61, 8.6], [1.94, 12.84, 8.61], [3.89, 14.98, 8.63], [0.01, 12.38, 10.62], [1.94, 14.96, 10.6], [1.95, 14.63, 12.53], [1.95, 12.84, 12.53], [0.0, 14.94, 12.53], [0.0, 12.41, 14.48], [1.95, 14.94, 14.48], [1.95, 14.63, 16.43], [1.95, 12.84, 16.43], [0.0, 14.94, 16.43], [0.0, 12.41, 18.38], [1.95, 14.94, 18.38], [1.95, 14.63, 20.32], [1.95, 12.86, 20.34], [0.0, 14.95, 20.34], [0.0, 12.4, 22.38], [1.95, 14.98, 22.3], [1.95, 14.71, 24.21], [1.95, 12.96, 24.35], [0.0, 15.0, 24.24], [0.0, 15.9, 44.26], [0.01, 2.12, 44.47], [1.96, 2.12, 42.53], [1.95, 15.89, 42.44], [0.0, 15.89, 40.45], [0.01, 2.12, 40.5], [1.95, 2.12, 38.51], [1.95, 15.89, 38.51], [0.01, 15.89, 36.53], [0.01, 2.12, 36.53], [1.95, 2.12, 34.55], [1.95, 15.89, 34.55], [0.01, 15.89, 32.58], [0.01, 2.12, 32.58], [1.95, 2.11, 30.35], [1.95, 15.92, 30.61], [0.0, 15.74, 28.74], [3.9, 1.97, 28.2], [0.01, 0.49, 25.77], [1.95, 15.18, 26.69], [0.0, 10.38, 44.26], [0.01, 13.14, 44.47], [1.96, 13.14, 42.53], [1.95, 10.38, 42.44], [0.0, 10.38, 40.45], [0.01, 13.14, 40.5], [1.95, 13.14, 38.51], [1.95, 10.38, 38.51], [0.01, 10.38, 36.53], [0.01, 13.14, 36.53], [1.95, 13.14, 34.55], [1.95, 10.38, 34.55], [0.01, 10.38, 32.58], [0.01, 13.14, 32.58], [1.95, 13.13, 30.63], [1.96, 10.4, 30.71], [0.01, 10.44, 28.86], [0.01, 13.07, 28.75], [0.0, 12.72, 26.03], [1.95, 10.6, 26.71], [0.0, 4.87, 44.26], [0.01, 7.63, 44.47], [1.96, 7.63, 42.53], [1.95, 4.87, 42.44], [0.0, 4.87, 40.45], [0.01, 7.63, 40.5], [1.95, 7.63, 38.51], [1.95, 4.87, 38.51], [0.01, 4.87, 36.53], [0.01, 7.63, 36.53], [1.95, 7.63, 34.55], [1.95, 4.87, 34.55], [0.01, 4.87, 32.58], [0.01, 7.63, 32.58], [1.95, 7.64, 30.61], [1.95, 4.84, 30.42], [0.0, 5.03, 28.43], [0.0, 7.81, 28.78], [3.89, 8.23, 26.09], [1.94, 6.16, 26.55]], "largest_force_eV_per_A": 0.039}, "notes_on_the_results": {"warnings": ["The joined cell has rearranged, moving an atom of Na in NaCl by 2.7 Å, and another search could end elsewhere."]}, "run_times": ["structure search with the learned potential PET-MAD and D3 (160 atoms): 543 s on 16 vCPUs (AMD EPYC).", "r²SCAN+rVV10 potentials and edges of a bulk crystal in our DFT code, 2 runs (2 to 5 atoms): 4 s each on 16 vCPUs (AMD EPYC).", "HSE06 band edges of a bulk crystal in our DFT code, 2 runs (2 to 5 atoms): 5 to 10 s each on 16 vCPUs (AMD EPYC, Intel Xeon).", "r²SCAN+rVV10 relaxation of a slab in our DFT code, 5 runs (60 to 160 atoms): 18 to 373 s each on 16 vCPUs (AMD EPYC).", "r²SCAN+rVV10 single point of a slab in our DFT code, 5 runs (60 to 160 atoms): 24 to 181 s each on 16 vCPUs (AMD EPYC)."]}